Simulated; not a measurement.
{"formula": "Ra3TcO6", "space_group": "C2/m", "property": "Bader charges", "method": {"name": "r²SCAN, with Bader's analysis of the density", "program": "our DFT code", "known_error": "In our tests on over 100 crystals, our DFT code's and VASP's mean charges of an element differed by 0.01 e in the median, and by about 0.3 e at most, in perchlorates, where our DFT code's match a calculation with all the electrons."}, "notes": ["Sites are numbered by element in the order of the structure's list, and are given only where an element's atoms differ by 0.05 e or more.", "A Bader charge is not an oxidation state: in a salt it's usually smaller, and in an alloy it also counts how the atoms share the space.", "Our own script averages the atoms' charges, and gives any maximum of the density on a bond between two like atoms of a non-metal or metalloid to those atoms.", "The values leave out spin–orbit coupling.", "The remaining notes are on the crystal's structure and ground state.", "Nearly all the compounds of Ra from which the hull is built are copies of like elements' compounds, so a missing competing phase is likelier than usual.", "r²SCAN can choose the wrong magnetic order, or give one to a crystal that really has none."], "caution": "The crystal's structure or ground state is in some doubt; see the notes after the results.", "values": {"mean_charges_e": {"Ra": 1.61, "Tc": 2.55, "O": -1.23}, "charges_of_unlike_sites_e": {"O1": -1.17, "O2": -1.26}, "mean_basin_volumes_Å3": {"Ra": 27.2, "Tc": 9.0, "O": 14.7}}, "structure": {"cell": {"a": 10.638, "b": 6.22, "c": 6.492, "beta": 123.51}, "sites": [["Ra", "2a", 0, 0, 0], ["Ra", "4i", 0.2396, 0, 0.722], ["Tc", "2d", 0, 0.5, 0.5], ["O", "4i", 0.3026, 0, 0.2196], ["O", "8j", 0.0543, 0.2775, 0.3491]], "relaxed_in": "r²SCAN", "starting_structure": "a guess, made by putting other elements into another crystal's structure, with its cell estimated from like compounds, by learned potentials and a fit to DFT's volumes"}, "ground_state": {"method": "r²SCAN", "program": "our DFT code", "energy_above_hull_meV_per_atom": 0, "magnetic_order": "antiferromagnetic", "kind_of_order_is_decided_in_this_method": false}, "notes_on_the_results": {"notes": ["The remaining notes are on the crystal's structure and ground state.", "The magnetic order is undecided, since the lowest states are too close to rank with confidence.", "In its magnetic order, a distortion shifts atoms by up to 0.02 Å, which is averaged out in the structure that is given.", "Without a U, the gap in r²SCAN of a compound with moments on an open d shell can be several times too narrow."]}, "run_times": {"this_property": ["Our DFT code, r²SCAN single point with Bader charges (20 atoms, 256 k-points, spin-polarised): 3.4 min on 16 vCPUs (Intel Xeon)."]}}